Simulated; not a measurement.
{"reaction": "WOCl4 + In(CH3)3 → WO(CH3)Cl3 + In(CH3)2Cl", "what": "Exchange of ligands in the gas: Cl on W changes places with CH3 on the In of In(CH3)3.", "about": "One reaction of two uncharged molecules in the gas. The first is a precursor for atomic layer or chemical vapour deposition, a fragment of one or the product of its earlier exchanges, and the other a co-reactant, etchant, by-product or radical that it may meet. Such reactions run where doses overlap, and are only analogues of those on a surface. The reaction was listed by rule, so the same pair may react faster in another way, and its molecules may never have been made. Each is taken as a monomer, though some, such as BH3 and many of Al's, dimerise. Formulas show which atoms are joined, and no multiple bonds.", "method": {"program": "PySCF 2.15.1, in Gaussian basis sets with density fitting. Elements beyond Kr have scalar-relativistic core potentials, and lighter ones no relativity.", "search": "The learned potential OrbMol-v2 searched each molecule's shapes, conformers and spins. It sought the path from random guesses with the bonds half made, and by drawing the free molecules together, and followed each saddle down on both sides. Isomers of one complex are taken to interconvert freely.", "structures": "The lowest few forms of each molecule and the lowest path's saddles were relaxed in ωB97X-D3(BJ), in def2-TZVP with def2-SVP on C and H. So were that path's intermediates, and the reactants' complex and the deepest one where the potential binds them by over 34 kJ/mol, in one whole spin. That functional also gave the harmonic vibrations (by finite differences), the dipoles, the Mayer bond orders and the Hirshfeld charges, whose free atoms are spherical, spin-restricted Hartree–Fock ones.", "energies": "Single points on those structures in def2-TZVPD, with no counterpoise correction. ωB97M-V is the main method, and each molecule has the spin that is lowest in it. Open shells are unrestricted, and so is a singlet saddle, pair's complex or molecule with a partly filled d shell, where ωB97X-D3(BJ) finds that lower. Those states were tested for stability only in that functional, from which the others start. The d⁰ molecules of Cr, Ru and Os were tested too, unless a doubt says otherwise, but are taken as open shells only where all four functionals prefer that by 8 kJ/mol or more, since exact exchange favours it. Other singlet molecules are restricted and untested. r²SCAN has no exact exchange, and usually puts barriers too low. Spin–orbit coupling is left out, but for the levels of free O, OH and halogen atoms, which are from separate first-order PBE0 runs in our DFT code.", "CCSD(T)": "On restricted Hartree–Fock orbitals with a frozen core, in def2-TZVPP, plus MP2's change on going to def2-QZVPP. It isn't extrapolated to a complete basis. Transition metals' outer s and p shells, and the d shells of Ga to Br and In to I, are correlated in these valence bases with no counterpoise correction, which overbinds their saddles and complexes (by up to 26 kJ/mol, or 39%, in a few tests in MP2).", "thermal_terms": "Ideal gases at 1 bar, of rigid rotors with unscaled harmonic vibrations, each in one conformer. The entropy of modes under about 100 cm⁻¹ is damped by Grimme's formula. All the methods share these terms.", "rates": "Transition-state theory from the free reactants over each saddle, with Eckart's tunnelling. That is in series with their meeting, as hard spheres 5 Å across, and with the products' parting, by detailed balance with such a meeting (or for a single product, with its falling apart at kT/h). They're forward rates, in the limit of high pressure, with any complex in a steady state. An error of 10 kJ/mol changes one eightfold at 300 °C. The shared entropies' error can be tenfold too, and isn't in the spread."}, "known_errors": ["Against measurements on small molecules, ωB97M-V missed three of our five marks. Its reaction enthalpies are off by 7 kJ/mol on average (8%) in 27 cases with no transition metal, which passed, and by 20 (24%) in 14 with one, which missed. Its 16 rates of abstraction are off threefold on average, which passed. Its 12 other rates are off twentyfold, and their changes between like cases by 106%, which missed. The worst are its only two of transition metals: Ti(NMe2)4 with NH3 is ten million times too slow, for no known reason, and Fe(CO)4 with H2, which changes spin, 20,000 times too fast. Its 20 activation energies are off by 7 kJ/mol (42%), which missed. In that order CCSD(T), which lacks that Ti case, is off by 6%, 16%, elevenfold, eightfold and 21%. Four more cases have no calculated rate. Nearly all the rates are of silanes and germanes, and none is of Mo, W, Ru, Rh or Ir, nor of an exchange between centres, a silylation, an addition to an oxo or a transfer of O.", "In 47 random cases with a rate, most of them small, a separate search from other random starts gave one over ten times higher in 1 (2%), by 300,000 times, and over ten times lower in 2.", "DFT refines only the potential's lowest saddle for a stage, unless that fails. "], "molecules": {"WOCl4": {"spin": "singlet", "reacting_bonds": ["W–Cl 2.28 Å, order 1.10"], "charges_e": ["W +0.69"], "dipole_D": 0.46, "symmetry_number": 4}, "In(CH3)3": {"spin": "singlet", "reacting_bonds": ["In–C 2.15 Å, order 1.03"], "charges_e": ["In +0.60"], "dipole_D": 0.01, "symmetry_number": 6}, "WO(CH3)Cl3": {"spin": "singlet", "reacting_bonds": ["W–C 2.14 Å, order 1.02"], "charges_e": ["W +0.69"], "dipole_D": 1.66, "symmetry_number": 1}, "In(CH3)2Cl": {"spin": "singlet", "reacting_bonds": ["In–Cl 2.36 Å, order 0.92"], "charges_e": ["In +0.62"], "dipole_D": 3.84, "symmetry_number": 2}}, "reaction_enthalpy_at_298_K_kJ_mol": {"ωB97M-V": -65.3, "PW6B95-D3(BJ)": -60.1, "PBE0-D3(BJ)": -60.4, "r²SCAN-D4": -57.4, "CCSD(T)": -61.4, "range": "7.9 kJ/mol, 13% of their mean size", "signs": "agree"}, "of_which_zero_point_kJ_mol": 5.2, "reaction_entropy_at_298_K_J_mol_K": 1.0, "ωB97M-V_reaction_free_energy_at_1_bar_kJ_mol": {"100 °C": -65.9, "200 °C": -66.5, "300 °C": -67.0, "400 °C": -67.6}, "paths": [{"whole_spin": "singlet", "tries": 192, "path": "The lowest found. A lower one may exist.", "stages": [{"saddle_between": "the reactants' complex and an intermediate with both the old and the new bonds, by descents on the potential, whose saddle is like this one", "imaginary_mode_cm-1": "74i", "enthalpy_over_the_free_reactants_at_298_K_kJ_mol": {"ωB97M-V": -21.2, "PW6B95-D3(BJ)": -22.1, "PBE0-D3(BJ)": -17.2, "r²SCAN-D4": -16.6, "range": "5.5 kJ/mol, 29% of their mean size", "signs": "agree"}, "of_which_zero_point_kJ_mol": 6.7, "entropy_at_298_K_J_mol_K": -197.5, "parting": ["W–Cl 2.44 Å, order 0.70", "In–C 2.29 Å, order 0.58"], "forming": ["W–C 2.57 Å, order 0.45", "In–Cl 2.58 Å, order 0.35"], "charge_on_the_first_reactants_atoms_e": 0.04, "structure_Å": "W 0.00 0.00 0.00; Cl 2.25 0.34 0.18; Cl -2.17 0.31 -0.63; Cl -0.22 2.15 1.13; Cl 0.20 -1.92 -1.21; O -0.26 -0.74 1.47; In 0.06 3.12 -1.24; C 1.94 4.10 -0.99; H 1.86 4.92 -0.27; H 2.68 3.37 -0.62; H 2.30 4.51 -1.95; C -1.92 3.72 -1.76; H -1.96 4.77 -2.08; H -2.58 3.60 -0.89; H -2.30 3.09 -2.57; C 0.40 1.12 -2.28; H 1.02 1.78 -2.92; H 1.07 0.24 -2.26; H -0.49 0.85 -2.87"}, {"saddle_between": "an intermediate with both the old and the new bonds and the products' complex, by descents on the potential, whose saddle is like this one", "imaginary_mode_cm-1": "55i", "enthalpy_over_the_free_reactants_at_298_K_kJ_mol": {"ωB97M-V": -32.4, "PW6B95-D3(BJ)": -32.0, "PBE0-D3(BJ)": -28.5, "r²SCAN-D4": -28.6, "range": "3.9 kJ/mol, 13% of their mean size", "signs": "agree"}, "of_which_zero_point_kJ_mol": 8.3, "entropy_at_298_K_J_mol_K": -191.2, "parting": ["W–Cl 2.91 Å, order 0.31", "In–C 2.83 Å, order 0.15"], "forming": ["W–C 2.22 Å, order 0.91", "In–Cl 2.41 Å, order 0.71"], "charge_on_the_first_reactants_atoms_e": -0.18, "structure_Å": "W 0.00 0.00 0.00; Cl 1.67 -1.47 0.28; Cl -2.19 1.91 -0.22; Cl 1.41 1.81 0.10; Cl -1.46 -1.58 -0.79; O -0.73 0.22 1.50; In -1.87 2.79 -2.45; C -0.08 0.61 -2.13; H 0.70 -0.06 -2.54; H -1.01 0.36 -2.66; H 0.29 1.63 -2.34; C -0.52 4.41 -2.32; H 0.02 4.58 -3.26; H 0.21 4.20 -1.52; H -1.07 5.33 -2.06; C -3.25 1.82 -3.73; H -2.84 1.67 -4.74; H -3.52 0.85 -3.30; H -4.17 2.43 -3.82"}], "lowest_complexes_found": [{"what": "the products' complex", "enthalpy_over_the_free_reactants_at_298_K_kJ_mol": {"ωB97M-V": -141.6, "PW6B95-D3(BJ)": -134.6, "PBE0-D3(BJ)": -129.6, "r²SCAN-D4": -124.2, "range": "17.4 kJ/mol, 13% of their mean size", "signs": "agree"}, "entropy_at_298_K_J_mol_K": -177.4, "parting": ["W–Cl 2.65 Å, order 0.50", "In–C 3.93 Å, order 0.00"], "forming": ["W–C 2.14 Å, order 1.09", "In–Cl 2.52 Å, order 0.49"], "other_bonds_between_the_two": ["Cl–In 2.60 Å, order 0.40"], "charge_on_the_first_reactants_atoms_e": -0.15}, {"what": "an intermediate with both the old and the new bonds", "enthalpy_over_the_free_reactants_at_298_K_kJ_mol": {"ωB97M-V": -19.6, "PW6B95-D3(BJ)": -21.2, "PBE0-D3(BJ)": -17.6, "r²SCAN-D4": -17.1, "range": "4.1 kJ/mol, 22% of their mean size", "signs": "agree"}, "entropy_at_298_K_J_mol_K": -188.6, "parting": ["W–Cl 2.47 Å, order 0.67", "In–C 2.30 Å, order 0.53"], "forming": ["W–C 2.52 Å, order 0.50", "In–Cl 2.54 Å, order 0.38"], "charge_on_the_first_reactants_atoms_e": 0.01}]}], "rates": {"°C": [100, 200, 300, 400], "log10_rate_constant_cm3_per_molecule_and_s": {"ωB97M-V": [-13.8, -14.3, -14.5, -14.7], "PW6B95-D3(BJ)": [-13.7, -14.2, -14.4, -14.6], "PBE0-D3(BJ)": [-14.4, -14.7, -14.9, -15.0], "r²SCAN-D4": [-14.4, -14.8, -14.9, -15.1], "range": [0.7, 0.6, 0.5, 0.5]}, "ωB97M-V_log10_chance_per_collision": [-4.1, -4.6, -5.0, -5.2], "ωB97M-V_limited_at_300_°C_by": "a saddle", "ωB97M-V_tunnelling_factor_at_the_highest_saddle": [1.0, 1.0, 1.0, 1.0]}, "doubts": ["Some of these results are doubtful; see the notes after them."], "notes_on_the_results": {"doubts": ["Its highest saddle lies below the free reactants in electronic energy, where transition-state theory overstates the rate. No barrier was sought on the way into the complex before it."]}, "run_times": ["search over shapes, conformers and spins, with the learned potential OrbMol-v2, 4 runs (6 to 13 atoms): 17 to 24 s each on 4 vCPUs (AMD EPYC).", "ωB97X-D3(BJ) relaxations and vibrations, and single points in four functionals, in PySCF, 2 runs (6 to 9 atoms): 339 to 356 s each on 8 vCPUs (AMD EPYC).", "ωB97X-D3(BJ) relaxations and vibrations, and single points in four functionals, in PySCF, 2 runs (10 to 13 atoms): 224 to 356 s each on 4 vCPUs (AMD EPYC).", "search for a reaction's path, with the learned potential OrbMol-v2, 2 runs (19 atoms): 630 to 1,029 s each on 16 vCPUs (AMD EPYC).", "ωB97X-D3(BJ) saddle search and vibrations, and single points in four functionals, in PySCF, 2 runs (19 atoms): 3,516 to 3,730 s each on 16 vCPUs (AMD EPYC, Intel Xeon).", "ωB97X-D3(BJ) relaxation of a complex, its vibrations, and single points in four functionals, in PySCF, 3 runs (19 atoms): 2,709 to 4,966 s each on 16 vCPUs (AMD EPYC, Intel Xeon).", "CCSD(T) in a triple-zeta basis, and MP2 in that and a quadruple-zeta one, in PySCF, 3 runs (6 to 13 atoms): 387 to 892 s each on 8 vCPUs (AMD EPYC).", "CCSD(T) in a triple-zeta basis, and MP2 in that and a quadruple-zeta one, in PySCF (9 atoms): 1,103 s on 16 vCPUs (AMD EPYC)."]}